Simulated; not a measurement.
{"series": "Pairs of Si on a site of Y with a defect on a site of Y in bixbyite Y2O3, at the charge 0", "what_changes": "the partner", "about": "These values are gathered from the members' own records, and the series may have further members that aren't given here. A pair of members is compared in the methods that have both. The methods disagree on it if two put it in opposite orders, each by more than any stated margin, and it's otherwise too close to tell if one is within that margin. Signs are counted likewise. A percentage is null where the mean size is within the margin. Agreement between methods doesn't show that they're right.", "quantities": [{"quantity": "the relaxation volume, in Å³", "methods_and_checks": ["Plane-wave PAW DFT, from supercells' stresses, with each method on its own lattice. Against measurements, and as a share of their mean size, HSE06 missed the volumes of 12 dopants in Si, Ge, GaAs and diamond by 20% on average, the pressure shifts of 16 levels in Si, Ge, GaAs and InP by 19%, and the traceless dipoles of 6 defects in Si and diamond by 26%, with every clear sign right. Most of those levels' shifts are largely the band's own. No other host was checked, and so no oxide or nitride."], "members": [{"member": "Ca on a site of Y", "HSE06": -9.6, "DD-r²SCAN": -10.4, "r²SCAN": -10.4}, {"member": "Ge on a site of Y", "HSE06": -8.0, "DD-r²SCAN": -9.1, "r²SCAN": -9.0}, {"member": "Hf on a site of Y", "HSE06": -9.6, "DD-r²SCAN": -10.3, "r²SCAN": -10.3}, {"member": "Zr on a site of Y", "HSE06": -9.0, "DD-r²SCAN": -9.6, "r²SCAN": -9.3}], "agreement": {"margin": 0.7, "all methods": {"on_each_member's_sign": {"agree": 4, "disagree": 0}, "on_each_pair's_order": {"agree": 2, "disagree": 0, "too_close_to_tell": 4}}, "DD-r²SCAN against HSE06": {"on_each_member's_sign": {"agree": 4, "disagree": 0}, "on_each_pair's_order": {"agree": 2, "disagree": 0, "too_close_to_tell": 4}, "mean_difference": -0.8, "mean_absolute_difference_as_percent_of_the_mean_size": 8.8, "mean_absolute_difference_in_changes_between_members_as_percent_of_their_mean_size": 29.6}, "r²SCAN against HSE06": {"on_each_member's_sign": {"agree": 4, "disagree": 0}, "on_each_pair's_order": {"agree": 2, "disagree": 0, "too_close_to_tell": 4}, "mean_difference": -0.7, "mean_absolute_difference_as_percent_of_the_mean_size": 7.7, "mean_absolute_difference_in_changes_between_members_as_percent_of_their_mean_size": 40.7}}}]}